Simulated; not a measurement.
{"material": "amorphous Si₇₅Sc₂₅ oxynitride with 40% N", "family": "silicate, aluminate and oxynitride glasses", "design": {"Al": 0, "Mg": 0, "Sr": 0, "La": 0, "Y": 0, "Sc": 25, "Ta": 0, "Ti": 0, "nitrogen": 40}, "nominal_atomic_percent": {"Si": 29.27, "Sc": 9.76, "O": 36.59, "N": 24.39}, "method": "One small cell of this glass, which a learned potential quenched from the melt. r²SCAN in the DFT code relaxed the atoms without spin, in a cell whose volume the potential had set, and HSE06 was run on the result. A gap lies between a cell's highest filled and lowest empty levels at Γ, so tail and defect states count. The formation energy is from the elements' crystals and O₂ and N₂ molecules, with no correction. The quench is many orders of magnitude faster than any real melt's, and the glass has no hydrogen or pores, so a deposited film may be denser or lighter. This composition may crystallise, unmix or lose nitrogen when it is really melted.", "check_against_measurements": "None of these values has been checked against measurements.", "atoms_in_the_cell": {"N": 20, "O": 30, "Sc": 8, "Si": 24}, "shows_crystalline_order": false, "formation_energy_ev_per_atom": -2.278, "r2scan_gap_ev": 3.156, "hse06_gap_ev": 4.263, "relaxation": {"converged": true, "steps": 7, "energy_change_ev": -0.174, "largest_force_left_ev_per_angstrom": 0.057}, "structure_from_the_learned_potential": {"cubic_cell_side_angstrom": 10.052, "positions_angstrom": {"N": [[5.755, 9.789, 1.729], [7.79, 8.176, 4.437], [0.096, 5.941, 7.238], [8.301, 0.601, 2.932], [4.887, 0.861, 7.335], [7.962, 8.991, 0.202], [6.209, 4.67, 0.743], [9.971, 8.432, 2.618], [6.124, 0.324, 4.495], [5.016, 7.745, 3.955], [4.18, 3.312, 7.066], [2.571, 1.651, 9.083], [6.828, 5.681, 3.48], [4.744, 2.421, 9.938], [2.474, 3.413, 1.344], [5.887, 7.127, 0.894], [1.922, 4.533, 5.474], [4.748, 5.622, 5.67], [7.431, 6.083, 6.305], [9.535, 5.766, 4.421]], "O": [[2.914, 9.926, 4.21], [8.257, 4.118, 8.067], [2.342, 8.122, 1.815], [0.584, 4.645, 9.848], [2.864, 5.684, 7.664], [1.514, 7.247, 5.255], [9.83, 9.875, 4.993], [7.809, 1.648, 7.207], [5.495, 6.1, 8.335], [4.207, 2.299, 4.123], [1.64, 2.163, 4.011], [5.323, 8.903, 9.129], [4.079, 5.323, 2.948], [3.195, 1.039, 1.96], [9.64, 3.013, 5.117], [9.817, 1.927, 8.886], [9.655, 3.413, 2.008], [3.344, 8.659, 7.184], [0.932, 9.875, 7.637], [6.457, 2.318, 2.143], [0.719, 0.191, 0.769], [8.234, 6.655, 8.853], [5.806, 8.229, 6.525], [7.534, 2.314, 9.852], [3.658, 5.674, 0.311], [1.565, 5.449, 2.053], [1.408, 2.149, 6.735], [7.144, 2.83, 4.754], [8.446, 6.396, 1.351], [0.357, 7.667, 0.071]], "Sc": [[4.011, 9.0, 2.628], [8.451, 3.851, 3.646], [1.04, 6.93, 3.309], [8.414, 1.359, 5.347], [1.42, 6.085, 8.851], [8.889, 0.777, 0.845], [1.826, 9.184, 5.989], [5.416, 2.135, 5.663]], "Si": [[7.992, 6.485, 4.681], [6.187, 2.938, 0.638], [0.847, 4.067, 1.253], [5.095, 6.054, 4.027], [6.909, 5.973, 1.725], [3.194, 2.055, 0.6], [4.118, 2.09, 8.252], [1.164, 1.319, 8.149], [8.542, 5.667, 7.594], [1.201, 2.981, 5.353], [8.725, 7.481, 0.1], [0.735, 5.816, 5.715], [5.811, 6.441, 6.772], [4.755, 9.275, 7.631], [0.915, 8.748, 1.281], [3.427, 4.719, 6.497], [6.155, 8.701, 4.784], [6.263, 8.792, 0.448], [8.348, 2.556, 8.401], [6.578, 0.754, 2.83], [3.14, 4.941, 1.695], [8.995, 9.256, 3.701], [5.259, 5.878, 9.93], [2.999, 1.414, 3.604]]}}, "structure_relaxed_by_dft": {"cubic_cell_side_angstrom": 10.052, "positions_angstrom": {"N": [[5.73, 9.774, 1.731], [7.785, 8.167, 4.423], [0.081, 5.976, 7.249], [8.308, 0.559, 2.892], [4.893, 0.859, 7.321], [7.954, 8.981, 0.233], [6.246, 4.655, 0.734], [10.035, 8.419, 2.682], [6.127, 0.327, 4.484], [5.022, 7.747, 3.95], [4.179, 3.323, 7.072], [2.592, 1.654, 9.063], [6.821, 5.665, 3.491], [4.765, 2.405, 9.928], [2.48, 3.417, 1.318], [5.913, 7.115, 0.891], [1.909, 4.513, 5.521], [4.722, 5.648, 5.68], [7.422, 6.093, 6.317], [9.534, 5.763, 4.445]], "O": [[2.907, 9.964, 4.201], [8.253, 4.128, 8.061], [2.375, 8.158, 1.741], [0.587, 4.632, 9.801], [2.848, 5.691, 7.676], [1.518, 7.227, 5.254], [9.8, 9.878, 5.021], [7.835, 1.642, 7.227], [5.496, 6.105, 8.329], [4.164, 2.346, 4.099], [1.602, 2.173, 3.985], [5.326, 8.902, 9.119], [4.059, 5.347, 2.954], [3.185, 1.043, 1.94], [9.629, 3.021, 5.147], [9.845, 1.955, 8.879], [9.659, 3.484, 2.018], [3.339, 8.675, 7.185], [0.927, 9.851, 7.684], [6.482, 2.285, 2.125], [0.673, 0.177, 0.771], [8.217, 6.64, 8.888], [5.801, 8.239, 6.521], [7.543, 2.307, 9.837], [3.698, 5.638, 0.295], [1.587, 5.478, 1.991], [1.423, 2.051, 6.681], [7.147, 2.832, 4.744], [8.452, 6.418, 1.397], [0.341, 7.656, 0.101]], "Sc": [[4.002, 9.009, 2.643], [8.452, 3.828, 3.679], [1.031, 6.895, 3.328], [8.399, 1.362, 5.382], [1.405, 6.122, 8.837], [8.86, 0.765, 0.827], [1.792, 9.196, 6.02], [5.384, 2.141, 5.627]], "Si": [[7.992, 6.485, 4.69], [6.203, 2.918, 0.631], [0.853, 4.092, 1.224], [5.089, 6.058, 4.032], [6.92, 5.966, 1.737], [3.21, 2.053, 0.578], [4.14, 2.086, 8.234], [1.175, 1.309, 8.152], [8.529, 5.679, 7.614], [1.193, 2.957, 5.348], [8.719, 7.477, 0.124], [0.741, 5.81, 5.737], [5.8, 6.462, 6.77], [4.758, 9.281, 7.624], [0.914, 8.744, 1.302], [3.419, 4.717, 6.52], [6.162, 8.712, 4.77], [6.248, 8.793, 0.449], [8.374, 2.566, 8.404], [6.59, 0.724, 2.823], [3.151, 4.939, 1.682], [9.01, 9.255, 3.716], [5.289, 5.871, 9.932], [2.972, 1.437, 3.577]]}}, "run_times": ["a learned potential's quench at 7 K/ps in LAMMPS, 4 melts to a run, 4 runs (397 to 400 atoms): 4,417 to 4,477 s each on 4 vCPUs (AMD EPYC).", "a learned potential's quench of 6 small cells in LAMMPS (82 atoms): 309 s on 4 vCPUs (AMD EPYC).", "r²SCAN relaxation, 6 runs (82 atoms): 15 to 54 s each on 16 vCPUs (AMD EPYC, Intel Xeon).", "r²SCAN single point, 6 runs (82 atoms): 6 to 17 s each on 16 vCPUs (AMD EPYC, Intel Xeon).", "HSE06 single point, 6 runs (82 atoms): 13 to 32 s each on 16 vCPUs (AMD EPYC, Intel Xeon)."]}